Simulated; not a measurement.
{"subject": "Segregation of Hf to the Σ5 (001) twist boundary of Cu (fcc)", "series": ["Guests at the Σ5 (001) twist boundary of Cu (fcc), in which the guest changes", "Hf at the grain boundaries of Cu (fcc), in which the boundary changes", "Hf at the Σ5 (001) twist boundary of fcc metals, in which the host changes"], "method": "Plane-wave PAW r²SCAN, at a cutoff of 450 eV, with no spin–orbit coupling, zero-point energy or entropy. The periodic cell has 150 sites and one guest for every 0.64 nm² of the boundary, 8.0 Å from its images. Its size is fixed, and its second boundary, whose atoms are held, is 14.6 Å away. The learned potential PET-MAD proposed forms at the boundary from 35 starts. r²SCAN relaxed 6 of those forms, mostly the likeliest to be lowest. The perfect crystal, in a cell of 108 sites, was searched likewise. The starts had the guest both on sites and in holes, and an atom that it replaces goes to the perfect crystal. The boundary has more symmetry than the whole cell, so some of the forms that were relaxed may be near copies. Only the lowest of any that match is listed. A guest beside a vacancy wasn't tried, and a large one may lie lower there. Relaxations ran to 0.015 eV/Å, looser than the program's default, on 6 k-points with a Gaussian smearing of 0.25 eV. Each energy is a single point on 33 k-points, at a smearing of 0.15 eV, with a search for lower electronic states, extrapolated to no smearing. In those the program solves a few k-points and interpolates to the rest, which isn't its default, and the search's trials take a coarser mesh. The other cells' meshes are about as dense. The other methods are such single points on r²SCAN's lowest structures, scaled to their own volume of Cu: PBEsol (360 eV, lengths × 0.9964) and RPBE (360 eV, lengths × 1.0269). Neighbours are an element's atoms up to 1.25 times as far as its nearest. A segregation energy is a form's energy less that of the guest's lowest form in the perfect crystal, so a negative one means that the boundary binds it. Whether the guest would dissolve or precipitate isn't tested.", "known_errors": "In our tests on 14 cases in metals, twice the area moved the lowest segregation energy by 0.04 eV on average (6% of the mean size, and at most 0.20 eV), and the change in the work of separation by 0.05 eV on average (5% of the mean size, and at most 0.39 eV). Harder searches on other potentials found a form over 0.05 eV lower, in the bulk or at the boundary, in none of 40 random cases, and on the faces in 1 of 40.", "lab_check": "This sort missed its lab check, of segregation energies in metals. Differences between guests' enthalpies in one metal were off by 0.43 eV, or 139% of their measured size. The median of three of our higher-energy boundaries stood for a polycrystal. Ours is the lowest site's energy at 0 K, while a measurement is made hot, and averages over many sites.", "clean_boundary": {"method": "r²SCAN", "crystal": "fcc", "sigma": 5, "disorientation_deg": 36.87, "energy_J_m2": 0.824, "excess_volume_A": 0.3, "work_of_separation_J_m2": 2.66, "roomiest_hole_radius_A": 1.87, "roomiest_hole_radius_in_the_bulk_A": 1.79, "repeat_in_coincidence_cells": 1, "found_by": "A search of 11,328 trials on interatomic potentials, ranked by the learned PET-MAD, varied the grains' slide, the boundary's number of atoms and its repeat, at the crystal's composition. r²SCAN relaxed the lowest candidates, and this is the lowest of those that ended soundly, or the simplest that ties with it. Another form lies within 3% of its energy."}, "doubts": ["Some of these results are doubtful; see the notes after them."], "in_the_perfect_crystal": [{"form": "in place of Cu", "r²SCAN": {"site_without_the_guest": {"neighbours": "12 Cu at a mean 2.53 Å", "Voronoi_volume_A3": 11.4}, "guest_to_neighbours_A": {"Cu": [2.62, 2.62, 2.62, 2.62, 2.62, 2.62, 2.62, 2.62, 2.62, 2.62, 2.62, 2.62]}, "guest_Voronoi_volume_A3": 12.7, "largest_move_of_the_host_A": 0.09, "guest_Bader_charge_e": 1.55}}], "at_the_boundary": [{"form": "in place of Cu, 2.9 Å from the plane (the tightest site)", "r²SCAN": {"site_without_the_guest": {"neighbours": "12 Cu at a mean 2.52 Å", "Voronoi_volume_A3": 11.3}, "guest_to_neighbours_A": {"Cu": [2.69, 2.69, 2.69, 2.7, 2.7, 2.7, 2.7, 2.71, 2.71, 2.71, 2.72, 2.72]}, "guest_Voronoi_volume_A3": 14.2, "largest_move_of_the_host_A": 1.18, "guest_Bader_charge_e": 1.63, "segregation_energy_eV": -0.75}}, {"form": "in place of Cu, 0.9 Å from the plane (the roomiest site)", "r²SCAN": {"site_without_the_guest": {"neighbours": "12 Cu at a mean 2.61 Å", "Voronoi_volume_A3": 13.0}, "guest_to_neighbours_A": {"Cu": [2.68, 2.69, 2.69, 2.7, 2.71, 2.71, 2.72, 2.72, 2.73, 2.73, 2.73, 2.73]}, "guest_Voronoi_volume_A3": 14.4, "largest_move_of_the_host_A": 0.13, "guest_Bader_charge_e": 1.63, "segregation_energy_eV": -0.73}}, {"form": "in place of Cu, 1.1 Å from the plane", "r²SCAN": {"site_without_the_guest": {"neighbours": "10 Cu at a mean 2.51 Å", "Voronoi_volume_A3": 12.2}, "guest_off_that_site_A": 0.32, "guest_to_neighbours_A": {"Cu": [2.49, 2.63, 2.65, 2.66, 2.66, 2.71, 2.71, 2.72, 2.78, 2.81, 2.85]}, "guest_Voronoi_volume_A3": 14.4, "largest_move_of_the_host_A": 0.36, "guest_Bader_charge_e": 1.61, "segregation_energy_eV": -0.44}}], "lowest_form": {"segregation_energy_eV": {"r²SCAN": -0.75, "PBEsol": -0.71, "RPBE": -0.63}, "agreement": "The methods agree on the sign. In r²SCAN, PBEsol and RPBE the boundary binds the guest. They span 0.12 eV, or 16% of the largest."}, "cohesion": {"method": "The cell is parted at the weakest cut that was found for the clean boundary (others may be as weak) by 13 Å of vacuum, with a dipole correction, and relaxed. The change in the work of separation is the guest's energy on the faces less that in its lowest form at the boundary (Rice and Wang's measure), so a positive one strengthens it and a negative one embrittles it. This is ideal brittle parting, with no plasticity, and it matters only as far as the guest gathers there. r²SCAN relaxed 3 of the potential's forms on the faces.", "lab_check": "This sort passed its lab check, of the sign of a guest's effect on cohesion in metals. Most of those measurements are loose, and the size of the change is unchecked.", "with_the_guest_in_its_lowest_form_on_or_just_under_either_face": {"form": "in place of Cu, 1.6 Å beneath the outermost plane of a face", "r²SCAN": {"site_without_the_guest": {"neighbours": "12 Cu at a mean 2.52 Å", "Voronoi_volume_A3": 11.3}, "guest_to_neighbours_A": {"Cu": [2.6, 2.6, 2.6, 2.6, 2.63, 2.63, 2.63, 2.63, 2.66, 2.66, 2.66, 2.66]}, "guest_Voronoi_volume_A3": 12.9, "largest_move_of_the_host_A": 0.26, "guest_Bader_charge_e": 1.58, "change_in_work_function_eV": -0.04, "segregation_energy_eV": -0.16}, "change_in_work_of_separation_eV_per_guest": {"r²SCAN": 0.59, "PBEsol": 0.54, "RPBE": 0.49}, "at_this_coverage": {"r²SCAN": {"J_m2": 0.15, "percent_of_the_clean_work": 5.6}}, "agreement": "The methods agree on the sign. In r²SCAN, PBEsol and RPBE it raises the work of separation of the boundary. They span 0.10 eV, or 17% of the largest."}, "with_the_guest_left_where_that_cut_finds_it": "the same form"}, "structure": {"about": "The lowest form at the boundary, relaxed in r²SCAN, in Å, from the guest outwards. The boundary is normal to z.", "cell": [[5.654, 5.654, 0.0], [-5.654, 5.654, 0.0], [-2.822, -0.526, 27.417]], "atoms": "Hf 0.00 0.00 0.00; Cu 0.57 -1.68 2.02; Cu 1.68 0.58 2.02; Cu -1.69 -0.56 2.02; Cu -0.57 1.69 2.02; Cu 0.56 1.72 -2.01; Cu 1.72 -0.56 -2.01; Cu -1.72 0.56 -2.01; Cu -0.57 -1.72 -2.01; Cu 2.39 1.26 -0.22; Cu -2.40 -1.26 -0.22; Cu 1.26 -2.39 -0.22; Cu -1.27 2.40 -0.22; Cu -1.03 -3.27 -0.12; Cu 1.03 3.28 -0.12; Cu 3.28 -1.03 -0.13; Cu -3.28 1.03 -0.13; Cu 0.00 0.01 3.75; Cu 0.00 0.00 -3.78; Cu -2.83 -2.82 1.80; Cu -2.83 2.83 1.80; Cu 4.06 0.62 1.56; Cu 0.62 -4.06 1.57; Cu -4.07 -0.62 1.57; Cu -0.62 4.07 1.57; Cu 3.97 0.59 -2.00; Cu 2.82 2.83 -2.04; Cu -0.59 3.97 -2.00; Cu 0.58 -3.98 -2.00; Cu -3.98 -0.59 -2.00; Cu 2.83 -2.83 -2.05; Cu 2.32 -1.13 3.69; Cu -1.14 -2.32 3.70; Cu -2.33 1.14 3.70; Cu 1.13 2.34 3.70; Cu -1.13 2.26 -3.80; Cu 2.26 1.13 -3.80; Cu -2.26 -1.13 -3.80; Cu 1.13 -2.26 -3.80; Cu 1.16 -3.37 3.78; Cu -3.37 -1.15 3.78; Cu 3.37 1.17 3.78; Cu -1.16 3.38 3.78; Cu 1.12 3.40 -3.81; Cu 3.40 -1.13 -3.81; Cu -3.41 1.12 -3.81; Cu -1.12 -3.41 -3.81; Cu 5.65 0.00 -0.25; Cu 0.56 -1.69 5.50; Cu 1.69 0.57 5.50; Cu -1.70 -0.55 5.50; Cu -0.56 1.70 5.50; Cu -1.69 0.56 -5.58; Cu 1.70 -0.56 -5.58; Cu -0.56 -1.70 -5.58; Cu 0.56 1.69 -5.59; Cu -5.66 0.01 3.53; Cu -0.55 -3.97 5.49; Cu 3.97 -0.54 5.49; Cu -3.98 0.56 5.49; Cu 0.55 3.98 5.49; Cu 5.65 0.00 -3.80; Cu -2.83 -2.82 5.53; Cu -2.83 2.84 5.53; Cu 2.83 2.82 -5.58; Cu 2.83 -2.83 -5.58; Cu -0.56 3.95 -5.59; Cu 3.96 0.56 -5.59; Cu -3.96 -0.56 -5.59; Cu 0.56 -3.96 -5.60; Cu 0.00 0.01 7.28; Cu 0.00 -0.01 -7.37; Cu -1.13 -2.25 7.28; Cu 2.26 -1.12 7.28; Cu -2.26 1.14 7.28; Cu 1.13 2.28 7.28; Cu -2.26 -1.14 -7.36; Cu 1.13 -2.26 -7.37; Cu -1.14 2.26 -7.37; Cu 2.27 1.13 -7.37; Cu 1.13 -3.39 7.28; Cu -3.40 -1.12 7.28; Cu 3.40 1.14 7.28; Cu -1.13 3.41 7.28; Cu 3.39 -1.14 -7.36; Cu -3.38 1.13 -7.37; Cu 1.14 3.39 -7.37; Cu -1.14 -3.39 -7.37; Cu -5.65 0.01 7.29; Cu -1.69 -0.56 9.06; Cu 1.70 0.58 9.06; Cu -0.56 1.71 9.06; Cu 0.57 -1.68 9.07; Cu 0.57 1.69 -9.10; Cu 5.65 -0.01 -7.37; Cu -1.70 0.53 -9.17; Cu -0.59 -1.69 -9.16; Cu 1.72 -0.58 -9.17; Cu -2.83 -2.82 9.06; Cu -0.56 -3.94 9.06; Cu 3.96 -0.55 9.06; Cu -2.83 2.84 9.06; Cu -3.96 0.57 9.06; Cu 0.57 3.97 9.07; Cu 0.57 -3.96 -9.10; Cu -3.93 -0.58 -9.17; Cu 3.95 0.53 -9.17; Cu 2.84 -2.81 -9.17; Cu -0.59 3.96 -9.17; Cu 2.84 2.85 -9.17; Cu 0.00 0.02 10.84; Cu 0.07 0.01 -10.90; Cu -2.26 1.14 10.83; Cu -1.14 -2.25 10.84; Cu 2.27 -1.12 10.84; Cu 1.13 2.26 10.84; Cu -1.11 2.19 -10.90; Cu 1.06 -2.29 -10.90; Cu 2.24 1.19 -10.90; Cu -2.26 -1.14 -11.12; Cu -3.38 -1.12 10.84; Cu 1.13 -3.39 10.84; Cu -1.14 3.40 10.84; Cu 1.06 3.36 -10.90; Cu -3.41 1.19 -10.90; Cu 3.39 -1.14 -11.12; Cu -2.26 -4.51 10.83; Cu 4.55 2.19 -10.90; Cu -5.65 0.02 10.84; Cu 5.72 0.01 -10.90; Cu 0.57 -1.68 12.57; Cu -1.70 -0.53 12.63; Cu -0.59 1.70 12.63; Cu 1.72 0.59 12.64; Cu 0.56 1.67 -12.83; Cu -0.59 -0.66 -13.05; Cu -3.93 0.59 12.64; Cu 3.95 -0.53 12.63; Cu -2.82 2.81 12.64; Cu -0.59 -3.95 12.63; Cu -2.82 -2.84 12.64; Cu 1.72 -1.65 -13.06; Cu -2.76 0.52 -13.06; Cu 2.89 0.52 -13.06; Cu 0.56 -3.98 -12.83; Cu -5.08 -1.68 12.57; Cu 1.72 4.00 -13.06; Cu 3.89 2.82 -13.05; Cu 3.89 -2.83 -13.05; Cu 5.07 -0.66 -13.05"}, "notes_on_the_results": {"doubts": ["A form that counts at the boundary moves three or more of the host's atoms by over 0.6 Å in this narrow cell, so its energy may depend on the coverage. "]}, "run_times": ["relaxations with the learned potential PET-MAD, which propose the guest's sites, 3 runs (108 to 150 atoms): 149 to 244 s each on 16 vCPUs (AMD EPYC, Intel Xeon).", "r²SCAN relaxation, 4 runs (108 to 109 atoms): 95 to 499 s each on 8 vCPUs (AMD EPYC, Intel Xeon).", "r²SCAN single point, with a search for lower electronic states, in the DFT code, 4 runs (108 to 150 atoms): 354 to 1,585 s each on 16 vCPUs (AMD EPYC, Intel Xeon).", "PBEsol stresses of the perfect crystal, for its lattice, in the DFT code (1 atoms): 4 s on 16 vCPUs (AMD EPYC).", "PBEsol single point, with a search for lower electronic states, in the DFT code, 2 runs (108 atoms): 319 to 336 s each on 8 vCPUs (AMD EPYC).", "RPBE stresses of the perfect crystal, for its lattice, in the DFT code (1 atoms): 5 s on 16 vCPUs (AMD EPYC).", "RPBE single point, with a search for lower electronic states, in the DFT code, 2 runs (108 atoms): 373 to 466 s each on 8 vCPUs (AMD EPYC).", "r²SCAN relaxation (150 atoms): 11 s on one H200.", "r²SCAN relaxation, 9 runs (150 atoms): 133 to 543 s each on 16 vCPUs (AMD EPYC, Intel Xeon).", "r²SCAN single point, with a search for lower electronic states, in the DFT code, 7 runs (150 atoms): 52 to 105 s each on one H100.", "PBEsol single point, with a search for lower electronic states, in the DFT code, 2 runs (150 atoms): 29 to 36 s each on one H100.", "PBEsol single point, with a search for lower electronic states, in the DFT code (150 atoms): 820 s on 16 vCPUs (AMD EPYC).", "RPBE single point, with a search for lower electronic states, in the DFT code, 2 runs (150 atoms): 28 to 34 s each on one H100.", "RPBE single point, with a search for lower electronic states, in the DFT code (150 atoms): 862 s on 16 vCPUs (AMD EPYC).", "r²SCAN relaxation, 5 runs (150 to 151 atoms): 13 to 20 s each on one H100.", "PBEsol single point, with a search for lower electronic states, in the DFT code (150 atoms): 29 s on one H200.", "RPBE single point, with a search for lower electronic states, in the DFT code (150 atoms): 31 s on one H200."]}